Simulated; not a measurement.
{"film": "amorphous In–Ga–Zn oxide (In:Ga:Zn = 5:1:6)", "defect": "one Cl in place of an O", "series": "Cl atoms in place of O in amorphous In–Ga–Zn oxide (In:Ga:Zn = 5:1:6), from site to site", "method": "Plane-wave PAW DFT in our DFT code, at the one k-point (¼, ¼, ¼) and at the film's own fixed lattice. r²SCAN found the structures, with the middle of a smooth cutoff at 330 eV in the searches and then at 540 eV. HSE06, DD-PBE0 and HISS are single points at those structures, at 510 eV. DD-PBE0 has 1/ε∞ = 0.256 of exact exchange, by the film's calculated ε∞, and HISS is a double range-separated hybrid. An even number of electrons was relaxed without spin, and then tested for a lower magnetic state in r²SCAN, but not in the hybrids. \"HSE06, relaxed\" is no single point, but has each structure converged again in HSE06. At each charge DFT relaxed starting structures about the site. Where a first round of those gave a form of the wanted sort, with an even number of electrons, a learned potential proposed more. The lowest form of that sort was taken, which needn't be the lowest in the cell. Where hops were searched, it then settled, step by step, into any lower minimum that it reaches with its charge kept, either over less than 0.2 eV or, if that minimum is no hop away, by a way no higher than its lowest hop. The film wasn't annealed about it. At +1 it's the ion Cl⁻ at the chosen O's site, or within 2.5 Å of it. At −1, r²SCAN searched for a form that traps two further electrons on metals, of which one lies within 4.2 Å of that site or of the ion. Where there is none, or the level (+1/−1) lies over the conduction edge, it's a shallow donor as far as this search shows, and any such trap is at most metastable. Its starts had the ion at or beside its site, so that form and level are for an ion that has had no time to diffuse away. Parting into a neutral vacancy and a distant ion is often lower, and is estimated apart, where both were calculated. That adds the vacancy's formation energy to that of the added ion that is its cell's lowest in r²SCAN, with no interaction or barrier. Charge 0 wasn't searched, since all three traps of one electron that we tested gave it to the band in a larger cell. A hop moves the defect by over 1.5 Å, or changes which anions are bonded to each other. It keeps its charge all the way, and in r²SCAN has a barrier back of at least 0.15 eV. Ways on which the charge leaves for a band weren't aimed at, and don't count. A move of under 2.5 Å counts only if the ion both loses a metal and gains one. Changing places with an O was hardly searched. A hop may only cross the void that it's in, and leaving that can take several times as much, so the lowest doesn't show how mobile it is. Its hops were aimed at places between the film's atoms. Most leave its own site vacant, though an O may move in. Those by way of a second vacancy, which may be far lower, weren't searched. A hop's barrier is r²SCAN's highest saddle over the start, with no zero-point energy or correction for images. Where it has several, those within 0.1 eV of that one were tested too, and some lower ones, as where its prefactor is large. Its rate adds the waiting time over any of them that lengthens the wait by a quarter or more in some method. An untested one may still be the slowest. A rate is along that one way, and counts no time in any minimum but the start. A hop's end may fall further. A single hop may be undone, so these aren't the activation energies of diffusion. Climbing-image nudged elastic bands (NEBs) ran towards the likeliest neighbouring minima. A saddle was sought at each hump, and any that converged was relaxed down both sides, until saddles, or NEBs with no hump, joined the two ends, or a few rounds had run. The lowest hops found are given, with each sort of end in turn. Rates are from harmonic transition-state theory with quantum modes and no thermal expansion, times Skodje and Truhlar's tunnelling factor for a parabolic barrier. A prefactor is one saddle's rate divided by exp(−barrier/kT), so it includes the zero-point energy, which the barrier leaves out. Every method's rate has r²SCAN's prefactor, in which any other mode within 15 cm⁻¹ of zero counts as 15. The modes are the whole cell's, at the lower cutoff. Structures and charges are r²SCAN's. A way that was still unjoined after a few rounds of NEBs was dropped, unless those put it under every joined hop, in which case more were run. In, Ga and Zn count as bonded to O, F or N within 2.65, 2.35 and 2.5 Å, and to Cl within 0.35 more. Two anions are bonded within 2.1 Å, or 2.3 with Cl. A metal's count of O leaves out an added O₂. Its bond to O is broken or made if it passes that length by 0.15 Å on both sides.", "film's_making": "The film is modelled by 7 cubic, periodic and stoichiometric cells of 162 atoms, with no surface and no hydrogen of their own. A learned potential cooled each from a melt, at 10 K/ps from 1,900 to 700 K, at no pressure. 1 more of this film's cells was dropped for beginning to crystallise. r²SCAN relaxed the cells to zero pressure, though a cube keeps a shear stress of about 1 GPa, and aged them: it put a vacancy (neutral, and +2) or a proton at each O, or a hydride beside each metal atom, relaxed, undid that and relaxed again, and kept any form that was over 0.04 eV lower with no O–O or metal–metal bond. A wider search can still find lower ones. A sputtered or ALD film isn't made so, and its structure may differ.", "known_errors": "At 14 sites of seven such defects in two compositions, r²SCAN's search was repeated with about twice the starts and paths. Two, of F and Cl in an O's place, found lower starts and hadn't ended. Of the others' 14 lowest barriers, eight stayed within 0.05 eV, and six fell, by 3 to 23%, so a lower hop is often missed. Converged again in cells four times as large, in r²SCAN at the lower cutoff, 13 barriers moved by 0.06 eV (root mean square; 4% of their mean), and one of them by about 20%. Another, which moves 26 atoms, didn't converge there. At the same structures, 94 r²SCAN barriers, none of them O₂'s, differed in VASP by 0.05 eV (root mean square; 4% of their mean), and the oxide ion's by 9%. Against the RPA at the same structures, 131 barriers of F, Cl, N₂ and the oxide ion differed by 8% in r²SCAN, 4% in HSE06, 5% in DD-PBE0 and 14% in HISS (root mean squares, over their mean of 1.3 eV). These defects' prefactors weren't tested, and nor was the harmonic approximation.", "lab_check": "We know of no measured barrier or rate that is surely this defect's, so these values are unchecked.", "cell": {"atoms": "In30 Ga6 Zn36 O90", "side_Å": 12.73, "film's_density_g/cm³": 6.14}, "site": "cell 7, site 121 (In2Ga), an O that was chosen at random, apart from its cell's others, though its defect then led to a lower form of the cell", "charges": [{"charge": "+1", "start": {"it_is": "a chloride ion", "its_anions": [{"atom": "Cl", "its_metals_(and_how_many_O_each_has)": "Ga at 2.28 Å (3 O), In at 2.59 Å (4 O), In at 2.69 Å (5 O)", "Bader_charge_e": -0.63}]}, "search": "18 relaxations at neighbouring places, 5 NEBs and 4 saddles, some of which may be the same", "hops": [{"hop": "Cl moves to another place", "its_move_Å": 2.75, "its_metals": {"kept": "none", "lost": "In2Ga", "gained": "InZn2"}, "from_its_site_at_the_start_and_the_end_Å": [0.2, 3.0], "an_O_ends_within_1_Å_of_where_it_was": false, "saddles_on_the_way": 1, "film's_change": {"furthest_move": "Cl by 2.75 Å", "move_over_0.5_Å": "1 Cl, 4 O, 1 Ga and 1 Zn", "bonds_broken": "2 In–O and 2 Zn–O", "bonds_made": "1 In–O, 1 Ga–O and 3 Zn–O"}, "saddle": {"its_unstable_mode_moves_most": "Cl", "its_anions": [{"atom": "Cl", "its_metals_(and_how_many_O_each_has)": "Zn at 2.56 Å (4 O), Ga at 2.61 Å (4 O), In at 2.76 Å (4 O), In at 2.83 Å (5 O), In at 2.96 Å (5 O)", "Bader_charge_e": -0.68}], "atoms_within_3.5_Å_of_the_moving_Cl_xyz": "Cl 0.00 0.00 0.00; Zn 2.55 -0.21 -0.18; Ga 0.61 1.09 -2.29; O -0.84 -0.38 -2.53; O 2.03 1.22 1.35; In 0.26 2.31 1.48; In -0.04 -2.32 -1.63; O -2.75 -0.59 0.55; In -2.57 0.44 -1.40; O -0.43 0.90 2.89; Zn -2.09 0.14 2.27; O 1.96 -1.58 -1.84; O 2.49 1.20 -1.57; O -0.67 -2.59 1.77; Zn 1.58 0.05 2.86; Ga -2.28 -2.35 0.83; O -0.10 2.75 -2.15", "imaginary_wavenumber_cm⁻¹": 66}, "end": {"it_is": "a chloride ion", "its_anions": [{"atom": "Cl", "its_metals_(and_how_many_O_each_has)": "Zn at 2.32 Å (4 O), Zn at 2.46 Å (4 O), In at 2.65 Å (5 O)", "Bader_charge_e": -0.66}]}, "end_over_the_start_eV": {"r²SCAN": 0.44, "HSE06": 0.52, "DD-PBE0": 0.53, "HISS": 0.74}, "barrier_eV": {"r²SCAN": 0.65, "HSE06": 0.72, "DD-PBE0": 0.74, "HISS": 0.94, "HSE06, relaxed": 0.72}, "barrier's_range_across_methods": {"eV": 0.3, "percent_of_their_mean": 39}, "zero-point_change_eV": -0.07, "rates": {"100 °C": {"prefactor_THz": 270.0, "log10_of_the_rate_per_second": {"r²SCAN": 5.7, "HSE06": 4.6, "DD-PBE0": 4.5, "HISS": 1.7, "HSE06, relaxed": 4.7}, "range_in_decades": 4.0}, "250 °C": {"prefactor_THz": 210.0, "log10_of_the_rate_per_second": {"r²SCAN": 8.1, "HSE06": 7.3, "DD-PBE0": 7.2, "HISS": 5.2, "HSE06, relaxed": 7.4}, "range_in_decades": 2.9}, "400 °C": {"prefactor_THz": 190.0, "log10_of_the_rate_per_second": {"r²SCAN": 9.4, "HSE06": 8.8, "DD-PBE0": 8.8, "HISS": 7.2, "HSE06, relaxed": 8.9}, "range_in_decades": 2.2}}, "notes": ["At the end, relaxing in HSE06 led to another structure, with a move of 0.6 Å, so that has no value."]}]}], "note_on_the_runs": "A run of rough relaxations has up to four, with the time of all and the steps of the longest.", "run_times": ["rough r²SCAN relaxations of a search, in our DFT code, 5 runs (162 atoms): 565 to 1,734 s each on 4 vCPUs (AMD EPYC, Intel Xeon).", "rough r²SCAN bands, with their saddles and descents, in our DFT code, 5 runs (162 atoms): 814 to 2,433 s each on 4 vCPUs (Intel Xeon).", "r²SCAN saddle search and single point, in our DFT code (162 atoms): 316 s on 8 vCPUs (Intel Xeon).", "single points in HSE06, DD-PBE0, HISS, with the search for lower states, in our DFT code, 2 runs (162 atoms): 39 to 48 s each on one H100.", "HSE06 saddle search and single point, in our DFT code (162 atoms): 38 s on one H100.", "r²SCAN relaxation and single point, in our DFT code (162 atoms): 169 s on 8 vCPUs (AMD EPYC).", "HSE06 relaxation and single point, in our DFT code (162 atoms): 1,186 s on 16 vCPUs (Intel Xeon).", "the whole cell's rough r²SCAN force constants, by finite differences, in our DFT code, 2 runs (162 atoms): 169 to 201 s each on one H100."]}